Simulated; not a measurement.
{"formula": "KInH", "space_group": "R-3m", "property": "Bader charges", "method": {"name": "r²SCAN+rVV10, with Bader's analysis of the density", "program": "our DFT code", "known_error": "In our tests on over 100 crystals, our DFT code's and VASP's mean charges of an element differed by 0.01 e in the median, and by about 0.3 e at most, in perchlorates, where our DFT code's match a calculation with all the electrons."}, "notes": ["A Bader charge is not an oxidation state: in a salt it's usually smaller, and in an alloy it also counts how the atoms share the space.", "Our own script averages the atoms' charges, and gives any maximum of the density on a bond between two like atoms of a non-metal or metalloid to those atoms.", "Electrons between the atoms, as in an electride, count as an atom's unless the density has a maximum there."], "caution": "The crystal's structure or ground state is in some doubt; see the notes after the results.", "values": {"mean_charges_e": {"K": 0.77, "In": -0.18, "H": -0.6}, "mean_basin_volumes_Å3": {"K": 23.4, "In": 33.8, "H": 16.2}}, "structure": {"cell": {"a": 5.085, "c": 20.745}, "sites": [["K", "6c", 0, 0, 0.1002], ["In", "6c", 0, 0, 0.3234], ["H", "6c", 0, 0, 0.231]], "relaxed_in": "r²SCAN+rVV10", "starting_structure": "a guess, made by putting other elements into another crystal's structure, and relaxing or resizing it with learned potentials"}, "ground_state": {"method": "r²SCAN+rVV10", "program": "our DFT code", "energy_above_hull_meV_per_atom": 0, "magnetic_order": "none"}, "notes_on_the_results": {"notes": ["The basins leave out 5% of the cell, where the density is under 0.001 electrons per bohr³.", "The remaining notes are on the crystal's structure and ground state.", "The ground state's bands, in r²SCAN+rVV10, touch or overlap only slightly, and that functional can close a real gap."]}, "run_times": {"this_property": ["Our DFT code, r²SCAN+rVV10 single point with Bader charges (6 atoms, 675 k-points): 22 s on 4 vCPUs (Intel Xeon)."]}}